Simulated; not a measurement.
{"reaction": "IrH(CO)3 + HCl → IrH2Cl(CO)3", "what": "Oxidative addition in the gas: the metal inserts into the Cl–H bond of HCl.", "about": "One reaction of two uncharged molecules in the gas. The first is a precursor for atomic layer or chemical vapour deposition, a fragment of one or the product of its earlier exchanges, and the other a co-reactant, etchant, by-product or radical that it may meet. Such reactions run where doses overlap, and are only analogues of those on a surface. The reaction was listed by rule, so the same pair may react faster in another way, and its molecules may never have been made. Each is taken as a monomer, though some, such as BH3 and many of Al's, dimerise. Formulas show which atoms are joined, and no multiple bonds.", "method": {"program": "PySCF 2.15.1, in Gaussian basis sets with density fitting. Elements beyond Kr have scalar-relativistic core potentials, and lighter ones no relativity.", "search": "The learned potential OrbMol-v2 searched each molecule's shapes, conformers and spins. It sought the path from random guesses with the bonds half made, and by drawing the free molecules together, and followed each saddle down on both sides. Isomers of one complex are taken to interconvert freely.", "structures": "The lowest few forms of each molecule and the lowest path's saddles were relaxed in ωB97X-D3(BJ), in def2-TZVP with def2-SVP on C and H. So were that path's intermediates, and the reactants' complex and the deepest one where the potential binds them by over 34 kJ/mol, in one whole spin. That functional also gave the harmonic vibrations (by finite differences), the dipoles, the Mayer bond orders and the Hirshfeld charges, whose free atoms are spherical, spin-restricted Hartree–Fock ones.", "energies": "Single points on those structures in def2-TZVPD, with no counterpoise correction. ωB97M-V is the main method, and each molecule has the spin that is lowest in it. Open shells are unrestricted, and so is a singlet saddle, pair's complex or molecule with a partly filled d shell, where ωB97X-D3(BJ) finds that lower. Those states were tested for stability only in that functional, from which the others start. The d⁰ molecules of Cr, Ru and Os were tested too, unless a doubt says otherwise, but are taken as open shells only where all four functionals prefer that by 8 kJ/mol or more, since exact exchange favours it. Other singlet molecules are restricted and untested. r²SCAN has no exact exchange, and usually puts barriers too low. Spin–orbit coupling is left out, but for the levels of free O, OH and halogen atoms, which are from separate first-order PBE0 runs in our DFT code.", "CCSD(T)": "On restricted Hartree–Fock orbitals with a frozen core, in def2-TZVPP, plus MP2's change on going to def2-QZVPP. It isn't extrapolated to a complete basis. Transition metals' outer s and p shells, and the d shells of Ga to Br and In to I, are correlated in these valence bases with no counterpoise correction, which overbinds their saddles and complexes (by up to 26 kJ/mol, or 39%, in a few tests in MP2).", "thermal_terms": "Ideal gases at 1 bar, of rigid rotors with unscaled harmonic vibrations, each in one conformer. The entropy of modes under about 100 cm⁻¹ is damped by Grimme's formula. All the methods share these terms.", "rates": "Transition-state theory from the free reactants over each saddle, with Eckart's tunnelling. That is in series with their meeting, as hard spheres 5 Å across, and with the products' parting, by detailed balance with such a meeting (or for a single product, with its falling apart at kT/h). They're forward rates, in the limit of high pressure, with any complex in a steady state. An error of 10 kJ/mol changes one eightfold at 300 °C. The shared entropies' error can be tenfold too, and isn't in the spread."}, "known_errors": ["Against measurements on small molecules, ωB97M-V missed three of our five marks. Its reaction enthalpies are off by 7 kJ/mol on average (8%) in 27 cases with no transition metal, which passed, and by 20 (24%) in 14 with one, which missed. Its 16 rates of abstraction are off threefold on average, which passed. Its 12 other rates are off twentyfold, and their changes between like cases by 106%, which missed. The worst are its only two of transition metals: Ti(NMe2)4 with NH3 is ten million times too slow, for no known reason, and Fe(CO)4 with H2, which changes spin, 20,000 times too fast. Its 20 activation energies are off by 7 kJ/mol (42%), which missed. In that order CCSD(T), which lacks that Ti case, is off by 6%, 16%, elevenfold, eightfold and 21%. Four more cases have no calculated rate. Nearly all the rates are of silanes and germanes, and none is of Mo, W, Ru, Rh or Ir, nor of an exchange between centres, a silylation, an addition to an oxo or a transfer of O.", "In 47 random cases with a rate, most of them small, a separate search from other random starts gave one over ten times higher in 1 (2%), by 300,000 times, and over ten times lower in 2.", "DFT refines only the potential's lowest saddle for a stage, unless that fails. "], "molecules": {"IrH(CO)3": {"spin": "singlet", "charges_e": ["Ir -0.10"], "dipole_D": 0.53, "symmetry_number": 2}, "HCl": {"spin": "singlet", "reacting_bonds": ["Cl–H 1.28 Å, order 0.99"], "charges_e": ["Cl -0.13"], "dipole_D": 1.26, "symmetry_number": 1}, "IrH2Cl(CO)3": {"spin": "singlet", "reacting_bonds": ["Ir–Cl 2.43 Å, order 0.61", "Ir–H 1.61 Å, order 0.78"], "charges_e": ["Ir +0.06"], "dipole_D": 4.13, "symmetry_number": 1}}, "the_parted_bond_in_the_product": "Cl–H 2.91 Å, order 0.00", "reaction_enthalpy_at_298_K_kJ_mol": {"ωB97M-V": -93.2, "PW6B95-D3(BJ)": -72.9, "PBE0-D3(BJ)": -81.2, "r²SCAN-D4": -83.7, "CCSD(T)": -86.4, "range": "20.3 kJ/mol, 24% of their mean size", "signs": "agree"}, "of_which_zero_point_kJ_mol": 12.4, "reaction_entropy_at_298_K_J_mol_K": -147.9, "ωB97M-V_reaction_free_energy_at_1_bar_kJ_mol": {"100 °C": -37.6, "200 °C": -22.1, "300 °C": -6.6, "400 °C": 8.8}, "paths": [{"whole_spin": "singlet", "tries": 192, "path": "The lowest found. A lower one may exist.", "stages": [{"saddle_between": "the reactants' complex and the product, by descents in DFT", "imaginary_mode_cm-1": "695i", "enthalpy_over_the_free_reactants_at_298_K_kJ_mol": {"ωB97M-V": 36.4, "PW6B95-D3(BJ)": 44.3, "PBE0-D3(BJ)": 30.4, "r²SCAN-D4": 21.9, "CCSD(T)": 39.1, "range": "22.4 kJ/mol, 65% of their mean size", "signs": "agree"}, "of_which_zero_point_kJ_mol": 1.6, "entropy_at_298_K_J_mol_K": -140.7, "parting": ["Cl–H 1.53 Å, order 0.52"], "forming": ["Ir–Cl 2.54 Å, order 0.41", "Ir–H 1.75 Å, order 0.38"], "charge_on_the_first_reactants_atoms_e": 0.07, "structure_Å": "Ir 0.00 0.00 0.00; C 0.12 0.10 -1.87; O 0.22 0.21 -3.01; C -1.97 -0.26 0.09; O -3.09 -0.43 0.13; C 0.17 1.66 1.08; O 0.34 2.65 1.61; H 1.61 0.09 -0.10; Cl 0.37 -1.95 1.60; H 0.31 -1.72 0.08"}]}], "rates": {"°C": [100, 200, 300, 400], "log10_rate_constant_cm3_per_molecule_and_s": {"ωB97M-V": [-18.8, -17.6, -16.8, -16.2], "PW6B95-D3(BJ)": [-19.9, -18.5, -17.5, -16.8], "PBE0-D3(BJ)": [-17.9, -16.9, -16.3, -15.8], "r²SCAN-D4": [-16.7, -16.0, -15.5, -15.1], "CCSD(T)": [-19.1, -17.9, -17.0, -16.4], "range": [3.2, 2.5, 2.0, 1.7]}, "ωB97M-V_log10_chance_per_collision": [-9.4, -8.2, -7.5, -6.9], "ωB97M-V_limited_at_300_°C_by": "a saddle", "ωB97M-V_tunnelling_factor_at_the_highest_saddle": [1.4, 1.2, 1.1, 1.1]}, "doubts": ["A single product has to lose its energy in collisions, so at a reactor's low pressure the rate can be far lower, or the product may fall apart in another way."], "run_times": ["search over shapes, conformers and spins, with the learned potential OrbMol-v2, 3 runs (2 to 10 atoms): 10 to 33 s each on 4 vCPUs (AMD EPYC, Intel Xeon).", "ωB97X-D3(BJ) relaxations and vibrations, and single points in four functionals, in PySCF (8 atoms): 1,010 s on 16 vCPUs (AMD EPYC).", "ωB97X-D3(BJ) relaxations and vibrations, and single points in four functionals, in PySCF (2 atoms): 8 s on 4 vCPUs (AMD EPYC).", "ωB97X-D3(BJ) relaxations and vibrations, and single points in four functionals, in PySCF (10 atoms): 1,320 s on 8 vCPUs (AMD EPYC).", "search for a reaction's path, with the learned potential OrbMol-v2, 2 runs (10 atoms): 231 to 349 s each on 16 vCPUs (AMD EPYC).", "ωB97X-D3(BJ) saddle search and vibrations, and single points in four functionals, in PySCF (10 atoms): 1,463 s on 8 vCPUs (AMD EPYC).", "CCSD(T) in a triple-zeta basis, and MP2 in that and a quadruple-zeta one, in PySCF, 3 runs (8 to 10 atoms): 777 to 1,477 s each on 16 vCPUs (AMD EPYC, Intel Xeon).", "CCSD(T) in a triple-zeta basis, and MP2 in that and a quadruple-zeta one, in PySCF (2 atoms): 4 s on 4 vCPUs (AMD EPYC)."]}